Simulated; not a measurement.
{"formula": "Sc2RhSi3", "space_group": "P6_3/mmc", "property": "plasma frequency and Fermi velocity", "method": {"name": "r²SCAN", "program": "The DFT code and BoltzTraP2 26.3.1", "known_error": "In our tests on 28 metals, its plasma frequencies missed the measured ones by 13% in the median and were mostly too high, most of all in the magnets Fe and FeSn, at 1.7 and 2.6 times the measured."}, "notes": ["BoltzTraP2 interpolated the bands from 133 irreducible k-points. The sums over the Fermi surface are at 300 K, without spin–orbit coupling. The plasma frequency is Drude's, unscreened. All electrons are taken to have one mean free path λ, which isn't calculated. Correlations that make electrons heavier are left out."], "structure": {"cell": {"a": 7.966, "c": 7.317}, "sites": [["Sc", "2b", 0, 0, 0.25], ["Sc", "6h", 0.4871, 0.9742, 0.25], ["Rh", "4f", "1/3", "2/3", 0.5427], ["Si", "12k", 0.1673, 0.3346, 0.5042]], "relaxed_in": "r²SCAN", "starting_structure": "a guess, made by putting other elements into another crystal's structure, and relaxing or resizing it with learned potentials"}, "values": {"plasma_frequency_eV": 2.74, "rms_fermi_velocity_1e5_m_per_s": 4.14, "resistivity_times_mean_free_path_1e-16_ohm_m2": 29.2, "lowest_plasma_frequency_eV": 2.69, "highest_plasma_frequency_eV": 2.82, "resistivity_times_mean_free_path_along_best_axis_1e-16_ohm_m2": 25.6, "resistivity_times_mean_free_path_along_worst_axis_1e-16_ohm_m2": 31.4}, "ground_state": {"method": "r²SCAN", "program": "dft", "energy_above_hull_meV_per_atom": 43, "magnetic_order": "none"}, "notes_on_the_results": {"notes": ["The plasma frequency is 2.69 eV in the ab plane and 2.82 along c, with a root mean square of 2.74. On their own k-mesh, these sums have 0.28 states per eV and atom at the Fermi level.", "The resistivity times λ is 31.4 × 10⁻¹⁶ Ω m² in the ab plane and 25.6 along c, with a harmonic mean of 29.2."]}, "run_times": {"this_property": ["r²SCAN single point with band energies, 5 runs (24 atoms, 150 k-points): from 11 s (bands at 28 k-points) to 44 s (bands at 320 k-points) on 16 vCPUs (AMD EPYC), summing to 2.4 min.", "BoltzTraP2, band interpolation and Boltzmann transport, 3 runs (24 atoms, 7 bands): from 2 s (28 irreducible k-points) to 3 s (60 irreducible k-points) on 4 vCPUs (AMD EPYC), summing to 7 s.", "Together these used 38 vCPU-minutes."]}}